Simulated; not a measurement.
{"property": "local vibrational modes of a defect", "host": "zinc-blende GaP", "formula": "GaP", "defect": "a vacancy of Ga paired with an interstitial H", "symbol": "v_Ga–H_i", "charge": "0", "space_group_of_the_host": "F-43m", "series": ["Local modes of an interstitial H paired with another defect, in zinc-blende GaP", "Local modes of v_Ga–H_i in zinc-blende GaP, by charge", "Local modes of v_Ga–H_i(0) across hosts"], "method": "Every value is calculated by DFT, and not measured, in the plane-wave PAW program VASP 6.6.1, and is in the meta-GGA r²SCAN unless it's under another method's name. The cell has 64 sites, on the lattice of r²SCAN in our DFT code, with a shifted 2×2×2 k-mesh, a cutoff of 500 eV and the PAW files Ga_d_GW, H_GW and P_GW. Each run began with a rough one in PBEsol. The form and spin that it starts from were the lowest at this charge in HSE06, in a search of many sites, shapes and spins in our DFT code, on an earlier build, in which this charge is stable for some Fermi levels. That leaves out states whose carrier spreads into the host's bands. Such a search misses a lower form in about 4% of cases. r²SCAN relaxed that start, and moved the light atom (H#1) by ±0.02 Å along three axes. The other force constants began as the perfect supercell's in r²SCAN, with guessed springs for new bonds. Those that a local mode needs were then calculated, by further moves along it, until at least 95% of it lay along calculated moves. That analysis is by our own code. To compare methods, r²SCAN, the screened hybrid HSE06 and the GGAs PBEsol and RPBE were each set to relax the defect in a cell of 64 sites with one k-point, and to move it there along the highest of those modes, up to three (only the highest of a degenerate set), allowing for a small change in their shape. All keep that one lattice. Each method's own would change its values. A stretch's anharmonic levels solve Schrödinger's equation on r²SCAN's curve along that mode alone. That leaves out its coupling to bends, rotation and the neighbours' own motion, which matters most for H between two atoms or in a strong hydrogen bond. There is no dispersion term, spin–orbit coupling, temperature or zero-point expansion of the lattice.", "lab_check": "For modes of H, r²SCAN passed a check against 43 measured lines, mostly stretches, in Si, Ge, III–V and II–VI compounds and oxides. Taking the anharmonic fundamental where one is given, it was 3.3% off on average and 12% at worst, and its changes between defects in one host were 15% off, with the right sign in all 61 that were over 3%. Ten of those stretches have only a harmonic value, which was 5% too high on average. With the same anharmonic shifts, HSE06 was about 4% off (mostly too high), PBEsol 6% (mostly too low) and RPBE 3%. Over both H and heavier atoms, 45 isotope shifts were 4.6% off. Most of the measured lines were read in abstracts, reviews and tables, and no mode in a gap of the host's bands was among them.", "known_error": "No larger cell was tried in this host. In silicon, a cell of this size with this k-mesh mostly gave wavenumbers up to 3% lower than one of 216 sites, and another structure for H beside Pt or Ag. Harder PAW files at 950 eV changed 115 defects' modes by 0.5% on average and 7% at most. Moving every atom changed three defects' by at most 0.2%. A mode near a band's edge can count as local in one cell and not in another, and one can be missed if it's weakly localised, above all in a gap, or if it lies mostly on a displaced neighbour. Under 1,000 cm⁻¹ HSE06's values, which come from its forces, are now and then rough. ", "definitions": "A local mode here lies outside the perfect crystal's phonon bands (over 1% above their top, or in a gap and 2.5% clear of them), and has at least 30% of its kinetic energy on the light atoms and their neighbours. The defect's other atoms may have modes of their own, which are given apart, and only where they were calculated and lie over 2% above the bands. The point group is that of the atoms within about 3 Å of the defect, to 0.05 Å. Modes that it makes degenerate are given as one, at their mean, since the cell's shape and its k-points can split them, and can lower the point group too. Wavenumbers are harmonic unless they're called anharmonic, and are for each element's commonest isotope. Whether a mode shows in infrared absorption or Raman scattering isn't calculated. A light atom's force constants and own wavenumbers are with every other atom held, along its three principal axes, and aren't lines of a spectrum. Its quartiles are those of the wavenumbers among which its kinetic energy along that axis is shared once all atoms move. Inside the host's bands these are rough, since they rest mostly on the perfect crystal's force constants, and are no sharp lines. A small v is a vacancy.", "notes": ["In r²SCAN an empty level lies only 0.25 eV above a filled one of the same spin, which can soften its modes too much."], "structure_in_r²SCAN": {"shape": "One H lies between the sites, with 1 P at 1.41 Å. A 4-fold site of Ga is empty, 1.12 Å from the H.", "point_group": "C3v", "atoms_Å": {"H#1": "0.000 0.000 0.000", "P#2": "-0.816 0.816 -0.814", "P#3": "1.979 0.644 1.981", "P#4": "1.983 -1.983 -0.645", "P#5": "-0.643 -1.981 1.982"}, "largest_force_left_eV/Å": 0.008}, "electrons_in_r²SCAN": {"net_spin_μB": 2, "moments_in_the_atoms'_spheres_μB": {"P#3": 0.24, "P#4": 0.25, "P#5": 0.25}, "least_gap_within_one_spin_at_the_k_point_eV": 0.25, "energies_of_other_net_spins_above_it_unrelaxed_with_64_sites_and_one_k_point_eV": {"0 μB, with every electron paired (opposed spins weren't tried, and may lie lower)": 0.29, "4 μB": 2.48}}, "top_of_the_host's_phonon_bands_in_r²SCAN": "398 cm⁻¹, from the force constants of a perfect cell of 216 sites. Those lack the long-range field of the longest longitudinal optical waves, which may lie higher, or in a gap. Without that field a gap among the optical bands can also close, and a mode in it then isn't listed.", "local_modes": [{"r²SCAN_wavenumber_cm⁻¹": 2391, "degeneracy": 1, "lies": "501% above the host's phonon bands", "motion": "It mainly stretches P#2–H#1.", "shares_of_its_kinetic_energy": {"H#1": 0.97, "P#2": 0.03}, "moves_for_a_longest_of_1": {"H#1": "0.58 -0.58 0.58"}, "changes_of_bonds_with_those_moves": {"H#1–P#2": 1.03}, "direction_of_H#1's_move": "0° from a ⟨111⟩ direction", "isotopes_in_r²SCAN": [{"change": "D in place of H at H#1", "wavenumber_cm⁻¹": 1717, "shift_cm⁻¹": -673.8, "ratio_of_H's_to_D's": 1.392}], "anharmonic_in_r²SCAN": {"fundamental_cm⁻¹": 2276, "change_from_the_harmonic_%": -4.8, "first_overtone_cm⁻¹": 4431, "fundamental_with_D_cm⁻¹": 1658, "ratio_of_H's_to_D's": 1.373, "change_in_P#2–H#1_in_Å_and_energy_in_eV": ["-0.306 1.676", "-0.153 0.316", "0.000 0.000", "0.153 0.183", "0.306 0.567", "0.459 0.982"]}, "by_method_with_64_sites_and_one_k_point_cm⁻¹": {"r²SCAN": 2355, "HSE06": 2382, "PBEsol": 2195, "RPBE": 2287}, "methods'_range_as_%_of_their_mean": 8.1}, {"r²SCAN_wavenumber_cm⁻¹": 625, "degeneracy": 2, "split_in_this_cell_into_cm⁻¹": [627, 624], "lies": "57% above the host's phonon bands", "motion": "H#1 moves across its bond to P#2: a bend, or wag.", "shares_of_its_kinetic_energy": {"H#1": 0.92, "P#2": 0.06}, "isotopes_in_r²SCAN": [{"change": "D in place of H at H#1", "wavenumber_cm⁻¹": 466, "shift_cm⁻¹": -159.0, "ratio_of_H's_to_D's": 1.341}], "by_method_with_64_sites_and_one_k_point_cm⁻¹": {"r²SCAN": 610, "HSE06": 604, "PBEsol": 561, "RPBE": 575}, "methods'_range_as_%_of_their_mean": 8.3}], "light_atoms_in_r²SCAN": [{"atom": "H#1", "neighbours_Å": {"P#2": 1.412}, "principal_axes": [{"axis": "-0.58 0.58 -0.58", "force_constant_eV/Å²": 20.5, "own_wavenumber_cm⁻¹": 2354, "quartiles_cm⁻¹": [2390, 2390, 2390]}, {"axis": "0.78 0.18 -0.60", "force_constant_eV/Å²": 1.37, "own_wavenumber_cm⁻¹": 609, "quartiles_cm⁻¹": [630, 630, 630]}, {"axis": "0.24 0.80 0.55", "force_constant_eV/Å²": 1.36, "own_wavenumber_cm⁻¹": 606, "quartiles_cm⁻¹": [620, 620, 620]}], "harmonic_zero_point_energy_saved_by_D_meV": 64}], "bonds_by_method_with_64_sites_and_one_k_point_Å": {"H#1–P#2": {"r²SCAN": 1.417, "HSE06": 1.417, "PBEsol": 1.442, "RPBE": 1.427}}, "host_crystal": {"primitive_cell_Å": ["2.7260 -2.7260 0.0000", "-2.7260 0.0000 -2.7260", "2.7260 2.7260 0.0000"], "supercell_matrices": {"64 sites": [[-2, -4, -2], [-2, 0, 2], [-2, 0, -2]]}}, "run_times": ["r²SCAN relaxation, force constants and local modes, in VASP, in the small cell, on a 2×2×2 k-mesh (64 atoms): 6,729 s on 32 vCPUs (AMD EPYC).", "r²SCAN relaxation and displacements, in VASP, in the small cell (64 atoms): 984 s on 16 vCPUs (AMD EPYC).", "HSE06 relaxation and displacements, in VASP, in the small cell (64 atoms): 3,175 s on 32 vCPUs (AMD EPYC).", "PBEsol relaxation and displacements, in VASP, in the small cell (64 atoms): 498 s on 16 vCPUs (AMD EPYC).", "RPBE relaxation and displacements, in VASP, in the small cell (64 atoms): 808 s on 16 vCPUs (Intel Xeon).", "r²SCAN single point at another spin, in VASP, in the small cell, 2 runs (64 atoms): 138 to 150 s each on 16 vCPUs (AMD EPYC)."]}